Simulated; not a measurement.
{"material": "P6₃/mmc BN(0001) on Pmc2₁ InGaN₂(010) [wurtzite (10-10)]", "family": "junctions of semiconductors and insulators", "design": {"substrate": "InGaN2", "film": "BN", "fit": 1}, "method": "One abrupt interface between two stoichiometric slabs in vacuum, at 0 K, with the film strained to the substrate. Indices are on the axes of each space group's standard setting. Each crystal was relaxed beforehand in r²SCAN+rVV10 in VASP. The learned potential PET-MAD ranked its faces and endings, and with D3 chose the arrangement, and but for magnetic metals and some other magnets set the film's thinning and inner displacements and each slab's far face, which DFT holds as they are. r²SCAN+rVV10 in our DFT code (PAW, 480 eV, dipole correction) relaxed up to 6 Å on each side of the interface, and the same atoms of each slab alone, for up to three pairs of endings. The values are those of the pair with the highest work of separation less the cost of its two cuts, which is the potential's less what the bare slabs gain in DFT. Band edges are those of the unstrained bulk crystals in HSE06, plus any spin–orbit shift from r²SCAN in VASP, lined up by the atoms' potentials in each slab's middle, and followed to the interface along any field there.", "check_against_measurements": {"summary": "The valence offsets were compared with published measurements on 103 pairs, whatever face was measured, and the conduction offsets on 40, many of them derived from measured gaps. They were 0.91 and 0.93 eV off (root mean square). Half of the valence offsets were within 0.38 eV, but 19 missed by over 1 eV, and the worst by 3.9 eV. Sorted afterwards, those with a face that is said to be made neutral by a partly filled plane, or with a warning of a field, did no better than predicting no change, and those with a gap of over 6 eV were about 1.2 eV off. The work and the dipole are unchecked. About a fifth of the library was added after this comparison: most of its magnets, ordered alloys and semimetals, every crystal of over 24 atoms, and those with Pr, Nd or a noble gas.", "properties": {"valence offset": {"bar": "missed, with a mean error in a change of 0.92 eV, against a bar of 0.35 and 1.76 for predicting no change", "least_change_taken_as_resolved": "0.95 eV"}, "conduction offset": {"bar": "missed, with a mean error in a change of 0.70 eV, against a bar of 0.35 and 1.42 for predicting no change", "least_change_taken_as_resolved": "0.95 eV"}}}, "warnings": ["Under this face, InGaN₂'s ordered cell has planes with unlike shares of In and Ga, where a random alloy's are alike. So its bare levels and the values belong to this ordering and ending, and needn't be the alloy's.", "InGaN₂ is a small ordered cell, which stands for a crystal whose mixed atoms are usually disordered. Its gap and band edges may differ from a random one's by a few tenths of an eV.", "Nothing tests how far the two crystals would react in time, or whether this interface could be grown. Other faces, endings or oxygen contents can give very different values."], "substrate": {"formula": "InGaN2", "space_group": "Pmc2_1", "lattice_lengths_A": [3.341, 5.848, 5.45], "face": "(010)", "cells_in_the_ending": 1, "outer_planes_before_relaxing": "InN, GaN at 1.0 Å, GaN at 2.8 Å", "on_the_relaxed_bare_face": "each element's outermost atom lies at a depth of 0.0 Å for N, 0.2 Å for In and 0.8 Å for Ga", "hse06_gap_eV": 1.59, "r2scan_rvv10_gap_without_spin_orbit_coupling_eV": 0.82, "spin_orbit_coupling_included": true, "bare_ionisation_energy_eV": 5.82, "bare_electron_affinity_eV": 4.23}, "film": {"formula": "BN", "space_group": "P6_3/mmc", "lattice_lengths_A": [2.502, 2.502, 6.471], "face": "(0001)", "cells_in_the_ending": 1, "outer_planes_before_relaxing": "BN, BN at 3.2 Å", "on_the_relaxed_bare_face": "each element's outermost atom lies at a depth of 0.0 Å for B and 0.0 Å for N", "note": "The lattice lengths are the unstrained crystal's, and the bare levels the strained film's.", "hse06_gap_eV": 5.52, "r2scan_rvv10_gap_without_spin_orbit_coupling_eV": 4.72, "spin_orbit_coupling_included": false, "bare_ionisation_energy_eV": 6.32, "bare_electron_affinity_eV": 0.8}, "fit": "7 cells of BN(0001) on 2 of InGaN₂(010), with [1-540] along [10-1], in 36.4 Å² and 148 atoms; the film is strained by +0.9% and −5.0% in the plane and −0.9% along its normal", "values": {"valence_offset_eV": -0.5, "conduction_offset_eV": 3.43, "work_of_separation_J_per_m2": 0.55, "shortest_distance_across_A": 1.69, "interface_dipole_eV": 0.0, "alignment": "straddling (type I), with the lower conduction edge in InGaN₂ and the higher valence edge in InGaN₂"}, "standard_errors": {}, "definitions": {"valence_offset_eV": "The film's valence edge less the substrate's.", "conduction_offset_eV": "The film's conduction edge less the substrate's.", "work_of_separation_J_per_m2": "The energy to part the interface into two relaxed slabs, with the film still strained.", "shortest_distance_across_A": "The shortest distance between an atom of the substrate and one of the film.", "interface_dipole_eV": "How far joining raises the film's levels against the substrate's, from where a common vacuum level puts them."}, "search": ["the learned potential PET-MAD, with D3's dispersion, relaxed 32 placings of 2 pairs of endings, and has a work of separation of 0.50 J/m² for this one", "InGaN₂ ends, before relaxing and in one cell of its face, in InN, GaN at 1.0 Å, GaN at 2.8 Å", "BN ends, before relaxing and in one cell of its face, in BN, BN at 3.2 Å", "InGaN₂'s indices are on its ordered cell's axes, and its (010) is the (10-10) face of its parent wurtzite"], "other_endings": ["in the same DFT with InGaN₂ ending in GaN, InN at 1.0 Å, which ranks 0.18 J/m² behind: valence offset +0.20 eV, conduction offset +4.12 eV, dipole −0.05 eV and work of separation 0.41 J/m², with a bare ionisation energy of 6.56 eV for InGaN₂ and B–N nearest across (its joined cell's furthest atom, of B, moved 0.80 Å)"], "bonding": "shortest distance across 1.69 Å (B–N, the film's atom first); contacts within 1.17 times their covalent radii and 0.7 Å of both atoms' shortest: B–N 2.7 per nm² at 1.69 Å", "structure": {"cell_A": [[3.341, 5.45, 0.0], [-3.341, 5.45, 0.0], [0.0, 0.0, 53.76]], "symbols": "In N Ga N N Ga N In In N Ga N N Ga N In In N Ga N N Ga N In In N Ga N N Ga N In In N Ga N N Ga N In In N Ga N N Ga N In In N Ga N N Ga N In In N Ga N N Ga N In B N B N B N B N B N B N B N B N B N B N B N B N B N B N B N B N B N B N B N B N B N B N B N B N B N B N B N B N B N B N B N B N B N B N B N B N B N B N B N B N B N B N", "substrate_atoms": 64, "positions_from_the_learned_potential_A": [[-0.0, 5.25, 7.07], [0.0, 3.22, 6.85], [-1.67, 8.16, 7.68], [-1.67, 6.23, 7.89], [1.67, 3.5, 9.54], [1.67, 5.43, 9.71], [0.0, 0.57, 10.56], [0.0, 2.74, 10.61], [-0.0, 5.45, 12.64], [-0.0, 3.28, 12.71], [-1.67, 8.17, 13.62], [-1.67, 6.22, 13.72], [1.67, 3.5, 15.4], [1.67, 5.44, 15.49], [-0.0, 0.55, 16.4], [-0.0, 2.72, 16.47], [-0.0, 5.45, 18.49], [-0.0, 3.28, 18.56], [-1.67, 8.17, 19.47], [-1.67, 6.22, 19.57], [1.67, 3.5, 21.24], [1.67, 5.44, 21.34], [-0.0, 0.55, 22.25], [-0.0, 2.72, 22.32], [-0.0, 5.44, 24.32], [0.0, 3.27, 24.41], [-1.65, 8.16, 25.25], [-1.64, 6.22, 25.42], [1.67, 3.51, 27.06], [1.67, 5.44, 27.25], [-0.0, 0.49, 28.01], [0.02, 2.55, 27.91], [-0.0, 10.7, 7.07], [0.0, 8.67, 6.85], [1.67, 8.16, 7.68], [1.67, 6.23, 7.89], [-1.67, 3.5, 9.54], [-1.67, 5.43, 9.71], [0.0, 6.02, 10.56], [0.0, 8.19, 10.61], [0.0, 10.9, 12.64], [-0.0, 8.73, 12.71], [1.67, 8.17, 13.62], [1.67, 6.22, 13.72], [-1.67, 3.5, 15.4], [-1.67, 5.44, 15.49], [-0.0, 6.0, 16.4], [0.0, 8.17, 16.47], [0.0, 10.9, 18.49], [-0.0, 8.73, 18.56], [1.67, 8.17, 19.47], [1.67, 6.22, 19.57], [-1.67, 3.5, 21.24], [-1.67, 5.44, 21.34], [-0.0, 6.0, 22.25], [0.0, 8.17, 22.32], [-0.01, 0.03, 24.36], [0.0, 8.75, 24.4], [1.66, 8.16, 25.26], [1.63, 6.22, 25.43], [-1.65, 3.5, 27.06], [-1.68, 5.44, 27.22], [-0.02, 5.97, 28.23], [0.01, 8.1, 27.99], [-1.1, 4.61, 46.91], [-2.51, 4.86, 46.91], [-2.56, 4.89, 43.62], [-1.15, 4.65, 43.62], [-1.14, 4.63, 40.33], [-2.55, 4.87, 40.33], [-2.55, 4.88, 37.12], [-1.14, 4.63, 37.12], [-1.11, 4.64, 33.84], [-2.53, 4.88, 33.85], [-2.51, 4.92, 30.5], [-1.13, 4.65, 30.23], [0.81, 3.05, 46.91], [-0.6, 3.3, 46.91], [-0.66, 3.34, 43.62], [0.76, 3.09, 43.62], [0.77, 3.07, 40.33], [-0.64, 3.32, 40.33], [-0.64, 3.32, 37.12], [0.77, 3.07, 37.12], [0.8, 3.08, 33.85], [-0.62, 3.33, 33.85], [-0.64, 3.38, 30.54], [0.79, 3.09, 30.47], [1.77, 7.72, 46.91], [0.35, 7.97, 46.91], [0.3, 8.01, 43.62], [1.71, 7.76, 43.62], [1.73, 7.74, 40.33], [0.31, 7.99, 40.33], [0.31, 7.99, 37.12], [1.73, 7.74, 37.12], [1.75, 7.75, 33.86], [0.34, 8.0, 33.86], [0.33, 8.0, 30.67], [1.76, 7.77, 30.74], [0.34, 0.72, 46.91], [2.26, 6.41, 46.91], [2.21, 6.45, 43.62], [0.28, 0.75, 43.62], [0.29, 0.73, 40.33], [2.22, 6.43, 40.33], [2.22, 6.43, 37.12], [0.29, 0.74, 37.12], [0.32, 0.74, 33.85], [2.24, 6.44, 33.87], [2.25, 6.44, 30.67], [0.33, 0.75, 30.83], [1.29, 5.39, 46.91], [-0.13, 5.63, 46.91], [-0.18, 5.67, 43.62], [1.24, 5.43, 43.62], [1.25, 5.4, 40.33], [-0.17, 5.65, 40.33], [-0.17, 5.66, 37.12], [1.25, 5.41, 37.12], [1.27, 5.42, 33.84], [-0.14, 5.66, 33.85], [-0.12, 5.73, 29.87], [1.3, 5.44, 30.39], [-0.14, 9.28, 46.91], [1.78, 4.08, 46.91], [1.73, 4.12, 43.62], [-0.2, 9.32, 43.62], [-0.18, 9.3, 40.33], [1.74, 4.09, 40.33], [1.74, 4.1, 37.12], [-0.18, 9.3, 37.12], [-0.16, 9.31, 33.85], [1.77, 4.11, 33.83], [1.77, 4.15, 30.46], [-0.15, 9.32, 30.52], [-0.62, 6.94, 46.91], [-2.04, 7.19, 46.91], [-2.09, 7.23, 43.62], [-0.67, 6.98, 43.62], [-0.66, 6.96, 40.33], [-2.08, 7.21, 40.33], [-2.08, 7.21, 37.12], [-0.66, 6.96, 37.12], [-0.64, 6.97, 33.85], [-2.05, 7.22, 33.87], [-2.04, 7.22, 30.66], [-0.64, 6.98, 30.52]], "relaxed_positions_A": [[-0.0, 5.25, 7.07], [0.0, 3.22, 6.85], [-1.67, 8.16, 7.68], [-1.67, 6.23, 7.89], [1.67, 3.5, 9.54], [1.67, 5.43, 9.71], [0.0, 0.57, 10.56], [0.0, 2.74, 10.61], [0.0, 5.45, 12.64], [0.0, 3.28, 12.71], [-1.67, 8.17, 13.62], [-1.67, 6.22, 13.72], [1.67, 3.5, 15.4], [1.67, 5.44, 15.49], [0.0, 0.55, 16.4], [0.0, 2.72, 16.47], [0.0, 5.45, 18.49], [0.0, 3.28, 18.56], [-1.67, 8.17, 19.47], [-1.67, 6.22, 19.57], [1.67, 3.5, 21.24], [1.67, 5.44, 21.34], [0.0, 0.55, 22.25], [0.0, 2.72, 22.32], [-0.0, 5.45, 24.33], [-0.0, 3.27, 24.4], [-1.66, 8.18, 25.28], [-1.64, 6.24, 25.42], [1.66, 3.54, 27.07], [1.65, 5.48, 27.26], [-0.0, 0.52, 27.99], [0.02, 2.58, 27.96], [-0.0, 10.7, 7.07], [0.0, 8.67, 6.85], [1.67, 8.16, 7.68], [1.67, 6.23, 7.89], [-1.67, 3.5, 9.54], [-1.67, 5.43, 9.71], [0.0, 6.02, 10.56], [0.0, 8.19, 10.61], [0.0, 10.9, 12.64], [0.0, 8.73, 12.71], [1.67, 8.17, 13.62], [1.67, 6.22, 13.72], [-1.67, 3.5, 15.4], [-1.67, 5.44, 15.49], [0.0, 6.0, 16.4], [0.0, 8.17, 16.47], [0.0, 10.9, 18.49], [0.0, 8.73, 18.56], [1.67, 8.17, 19.47], [1.67, 6.22, 19.57], [-1.67, 3.5, 21.24], [-1.67, 5.44, 21.34], [0.0, 6.0, 22.25], [0.0, 8.17, 22.32], [-0.01, 0.04, 24.38], [-0.0, 8.77, 24.4], [1.66, 8.17, 25.28], [1.63, 6.24, 25.43], [-1.65, 3.52, 27.07], [-1.67, 5.47, 27.24], [-0.03, 6.03, 28.24], [-0.0, 8.18, 28.03], [-1.12, 4.67, 46.89], [-2.54, 4.92, 46.89], [-2.59, 4.96, 43.59], [-1.18, 4.71, 43.59], [-1.16, 4.69, 40.3], [-2.58, 4.93, 40.3], [-2.58, 4.94, 37.1], [-1.16, 4.69, 37.1], [-1.09, 4.63, 33.84], [-2.5, 4.87, 33.85], [-2.52, 4.87, 30.42], [-1.13, 4.6, 30.16], [0.79, 3.11, 46.89], [-0.63, 3.36, 46.89], [-0.68, 3.4, 43.59], [0.73, 3.15, 43.59], [0.75, 3.13, 40.3], [-0.67, 3.38, 40.3], [-0.67, 3.38, 37.1], [0.74, 3.13, 37.1], [0.82, 3.07, 33.82], [-0.6, 3.32, 33.81], [-0.66, 3.33, 30.52], [0.78, 3.03, 30.43], [1.74, 7.78, 46.89], [0.32, 8.03, 46.89], [0.27, 8.07, 43.59], [1.69, 7.82, 43.59], [1.7, 7.8, 40.3], [0.28, 8.05, 40.3], [0.28, 8.05, 37.1], [1.7, 7.8, 37.1], [1.77, 7.74, 33.83], [0.36, 7.99, 33.81], [0.32, 7.94, 30.67], [1.75, 7.72, 30.75], [0.31, 0.78, 46.89], [2.23, 6.47, 46.89], [2.18, 6.51, 43.59], [0.26, 0.82, 43.59], [0.27, 0.79, 40.3], [2.19, 6.49, 40.3], [2.19, 6.49, 37.1], [0.27, 0.8, 37.1], [0.34, 0.73, 33.85], [2.27, 6.43, 33.86], [2.25, 6.38, 30.68], [0.32, 0.68, 30.84], [1.26, 5.45, 46.89], [-0.15, 5.7, 46.89], [-0.21, 5.73, 43.59], [1.21, 5.49, 43.59], [1.22, 5.46, 40.3], [-0.19, 5.71, 40.3], [-0.19, 5.72, 37.1], [1.22, 5.47, 37.1], [1.3, 5.4, 33.84], [-0.12, 5.65, 33.86], [-0.13, 5.7, 29.89], [1.3, 5.39, 30.35], [-0.17, 9.34, 46.89], [1.76, 4.14, 46.89], [1.7, 4.18, 43.59], [-0.22, 9.38, 43.59], [-0.21, 9.36, 40.3], [1.72, 4.16, 40.3], [1.72, 4.16, 37.1], [-0.21, 9.36, 37.1], [-0.13, 9.3, 33.83], [1.79, 4.09, 33.8], [1.75, 4.09, 30.4], [-0.16, 9.25, 30.37], [-0.65, 7.0, 46.89], [-2.06, 7.25, 46.89], [-2.11, 7.29, 43.59], [-0.7, 7.04, 43.59], [-0.69, 7.02, 40.3], [-2.1, 7.27, 40.3], [-2.1, 7.27, 37.1], [-0.69, 7.02, 37.1], [-0.61, 6.96, 33.84], [-2.03, 7.21, 33.84], [-2.05, 7.16, 30.69], [-0.65, 6.92, 30.61]], "largest_force_eV_per_A": 0.035}, "run_times": ["structure search with the learned potential PET-MAD and D3 (148 atoms): 429 s on 16 vCPUs (AMD EPYC).", "r²SCAN+rVV10 potentials and edges of a bulk crystal in our DFT code, 2 runs (4 to 8 atoms): 3 to 4 s each on 16 vCPUs (AMD EPYC).", "HSE06 band edges of a bulk crystal in our DFT code, 2 runs (4 to 8 atoms): 4 to 22 s each on 16 vCPUs (AMD EPYC).", "r²SCAN+rVV10 relaxation of a slab in our DFT code, 5 runs (64 to 148 atoms): 30 to 597 s each on 16 vCPUs (AMD EPYC, Intel Xeon).", "r²SCAN+rVV10 single point of a slab in our DFT code, 5 runs (64 to 148 atoms): 21 to 92 s each on 16 vCPUs (AMD EPYC)."]}